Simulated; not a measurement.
{"material": "F-43m BN(110) on F-43m CdTe(110)", "family": "junctions of semiconductors and insulators", "design": {"substrate": "CdTe", "film": "BN F-43m", "fit": 1}, "method": "One abrupt interface between two stoichiometric slabs in vacuum, at 0 K, with the film strained to the substrate. Indices are on the axes of each space group's standard setting. Each crystal was relaxed beforehand in r²SCAN+rVV10 in VASP. The learned potential PET-MAD ranked its faces and endings, and with D3 chose the arrangement, and but for magnetic metals and some other magnets set the film's thinning and inner displacements and each slab's far face, which DFT holds as they are. r²SCAN+rVV10 in our DFT code (PAW, 480 eV, dipole correction) relaxed up to 6 Å on each side of the interface, and the same atoms of each slab alone, for up to three pairs of endings. The values are those of the pair with the highest work of separation less the cost of its two cuts, which is the potential's less what the bare slabs gain in DFT. Band edges are those of the unstrained bulk crystals in HSE06, plus any spin–orbit shift from r²SCAN in VASP, lined up by the atoms' potentials in each slab's middle, and followed to the interface along any field there.", "check_against_measurements": {"summary": "The valence offsets were compared with published measurements on 103 pairs, whatever face was measured, and the conduction offsets on 40, many of them derived from measured gaps. They were 0.91 and 0.93 eV off (root mean square). Half of the valence offsets were within 0.38 eV, but 19 missed by over 1 eV, and the worst by 3.9 eV. Sorted afterwards, those with a face that is said to be made neutral by a partly filled plane, or with a warning of a field, did no better than predicting no change, and those with a gap of over 6 eV were about 1.2 eV off. The work and the dipole are unchecked. About a fifth of the library was added after this comparison: most of its magnets, ordered alloys and semimetals, every crystal of over 24 atoms, and those with Pr, Nd or a noble gas.", "properties": {"valence offset": {"bar": "missed, with a mean error in a change of 0.92 eV, against a bar of 0.35 and 1.76 for predicting no change", "least_change_taken_as_resolved": "0.95 eV"}, "conduction offset": {"bar": "missed, with a mean error in a change of 0.70 eV, against a bar of 0.35 and 1.42 for predicting no change", "least_change_taken_as_resolved": "0.95 eV"}}}, "known_limit": "Our DFT code often warns that a k-mesh, which is shifted off Γ, lacks the crystal's symmetry. For 107 bulk crystals with that warning, the HSE06 gaps were within 0.1 eV of VASP's. Its effect on the slabs is untested.", "warnings": ["Nothing tests how far the two crystals would react in time, or whether this interface could be grown. Other faces, endings or oxygen contents can give very different values."], "substrate": {"formula": "CdTe", "space_group": "F-43m", "lattice_lengths_A": [6.527, 6.527, 6.527], "face": "(110)", "cells_in_the_ending": 1, "outer_planes_before_relaxing": "CdTe, CdTe at 2.3 Å", "on_the_relaxed_bare_face": "each element's outermost atom lies at a depth of 0.0 Å for Te and 0.8 Å for Cd", "hse06_gap_eV": 1.29, "r2scan_rvv10_gap_without_spin_orbit_coupling_eV": 1.17, "spin_orbit_coupling_included": true, "bare_ionisation_energy_eV": 5.45, "bare_electron_affinity_eV": 4.16}, "film": {"formula": "BN", "space_group": "F-43m", "lattice_lengths_A": [3.611, 3.611, 3.611], "face": "(110)", "cells_in_the_ending": 1, "outer_planes_before_relaxing": "BN, BN at 1.3 Å, BN at 2.6 Å", "on_the_relaxed_bare_face": "each element's outermost atom lies at a depth of 0.0 Å for N and 0.2 Å for B", "note": "The lattice lengths are the unstrained crystal's, and the bare levels the strained film's.", "hse06_gap_eV": 5.79, "r2scan_rvv10_gap_without_spin_orbit_coupling_eV": 4.96, "spin_orbit_coupling_included": false, "bare_ionisation_energy_eV": 8.12, "bare_electron_affinity_eV": 2.33}, "fit": "3 cells of BN(110) on 1 of CdTe(110), with [1-1-2] along [1-10], in 30.1 Å² and 86 atoms; the film is strained by +4.4% and +4.4% in the plane and −0.8% along its normal", "values": {"valence_offset_eV": -2.11, "conduction_offset_eV": 2.39, "work_of_separation_J_per_m2": 0.28, "shortest_distance_across_A": 2.58, "interface_dipole_eV": 0.56, "alignment": "straddling (type I), with the lower conduction edge in CdTe and the higher valence edge in CdTe"}, "standard_errors": {}, "definitions": {"valence_offset_eV": "The film's valence edge less the substrate's.", "conduction_offset_eV": "The film's conduction edge less the substrate's.", "work_of_separation_J_per_m2": "The energy to part the interface into two relaxed slabs, with the film still strained.", "shortest_distance_across_A": "The shortest distance between an atom of the substrate and one of the film.", "interface_dipole_eV": "How far joining raises the film's levels against the substrate's, from where a common vacuum level puts them."}, "search": ["the learned potential PET-MAD, with D3's dispersion, relaxed 32 placings, and has a work of separation of 0.29 J/m² for this one", "CdTe ends, before relaxing and in one cell of its face, in CdTe, CdTe at 2.3 Å", "BN ends, before relaxing and in one cell of its face, in BN, BN at 1.3 Å, BN at 2.6 Å"], "other_endings": [], "bonding": "shortest distance across 2.58 Å (B–Te, the film's atom first); contacts within 1.17 times their covalent radii and 0.7 Å of both atoms' shortest: B–Te 3.3 per nm² at 2.58 Å", "structure": {"cell_A": [[4.615, 0.0, 0.0], [0.0, 6.527, 0.0], [0.0, 0.0, 50.4]], "symbols": "Cd Te Cd Te Cd Te Cd Te Cd Te Cd Te Cd Te Cd Te Cd Te Cd Te B N B N B N B N B N B N B N B N B N B N B N B N B N B N B N B N B N B N B N B N B N B N B N B N B N B N B N B N B N B N B N B N B N", "substrate_atoms": 20, "positions_from_the_learned_potential_A": [[2.3, 3.73, 8.16], [4.61, 5.04, 7.35], [4.61, 6.46, 9.77], [2.3, 1.58, 9.9], [2.31, 3.26, 12.16], [0.0, 4.9, 12.16], [0.0, 6.53, 14.47], [2.31, 1.63, 14.47], [2.31, 3.26, 16.77], [0.0, 4.9, 16.77], [0.0, 0.0, 19.08], [2.31, 1.63, 19.08], [2.31, 3.26, 21.39], [0.0, 4.9, 21.39], [0.0, 0.0, 23.7], [2.31, 1.63, 23.7], [2.26, 3.29, 25.98], [4.57, 4.88, 26.0], [0.14, 0.13, 28.15], [2.39, 1.71, 28.27], [1.22, 1.44, 42.85], [1.46, 6.5, 43.05], [0.61, 5.9, 41.9], [3.72, 6.47, 41.89], [2.92, 5.9, 40.55], [1.38, 6.45, 40.56], [0.62, 5.91, 39.31], [3.69, 6.45, 39.31], [1.39, 1.56, 38.04], [1.38, 6.45, 38.04], [0.62, 5.91, 36.78], [3.69, 6.45, 36.78], [2.92, 5.91, 35.51], [1.38, 6.45, 35.51], [0.62, 5.91, 34.24], [3.69, 6.45, 34.24], [2.91, 5.9, 33.01], [1.38, 6.45, 32.99], [0.61, 5.91, 31.69], [3.7, 6.47, 31.67], [2.75, 5.78, 30.71], [1.41, 6.46, 30.5], [2.76, 5.79, 42.85], [3.0, 4.32, 43.05], [2.15, 3.73, 41.9], [0.64, 4.29, 41.89], [4.45, 3.72, 40.55], [2.92, 4.27, 40.56], [2.15, 3.73, 39.31], [0.61, 4.27, 39.31], [2.92, 5.91, 38.04], [2.92, 4.27, 38.04], [2.15, 3.73, 36.78], [0.61, 4.27, 36.78], [4.46, 3.73, 35.51], [2.92, 4.27, 35.51], [2.15, 3.73, 34.24], [0.61, 4.27, 34.24], [4.46, 3.72, 33.01], [2.92, 4.27, 32.99], [2.15, 3.72, 31.68], [0.64, 4.29, 31.68], [4.31, 3.62, 30.72], [3.0, 4.33, 30.51], [4.3, 3.61, 42.85], [4.54, 2.15, 43.05], [3.69, 1.55, 41.9], [2.18, 2.12, 41.89], [1.38, 1.55, 40.55], [4.46, 2.09, 40.56], [3.69, 1.56, 39.31], [2.15, 2.1, 39.31], [4.46, 3.73, 38.04], [4.46, 2.1, 38.04], [3.69, 1.56, 36.78], [2.15, 2.1, 36.78], [1.39, 1.56, 35.51], [4.46, 2.1, 35.51], [3.69, 1.56, 34.24], [2.15, 2.1, 34.24], [1.39, 1.56, 32.99], [4.46, 2.1, 32.99], [3.7, 1.57, 31.67], [2.19, 2.11, 31.68], [1.31, 1.5, 30.56], [4.54, 2.17, 30.52]], "relaxed_positions_A": [[2.3, 3.73, 8.16], [4.61, 5.04, 7.35], [4.61, 6.46, 9.77], [2.3, 1.58, 9.9], [2.31, 3.26, 12.16], [0.0, 4.9, 12.16], [0.0, 6.53, 14.47], [2.31, 1.63, 14.47], [2.31, 3.26, 16.77], [0.0, 4.9, 16.77], [0.0, 0.0, 19.08], [2.31, 1.63, 19.08], [2.31, 3.26, 21.39], [0.0, 4.9, 21.39], [0.0, 0.0, 23.7], [2.31, 1.63, 23.7], [2.25, 3.31, 25.95], [4.56, 4.89, 26.0], [0.11, 0.18, 28.12], [2.36, 1.73, 28.24], [1.23, 1.44, 42.88], [1.47, 6.5, 43.08], [0.62, 5.9, 41.92], [3.73, 6.47, 41.91], [2.93, 5.9, 40.58], [1.39, 6.45, 40.59], [0.63, 5.91, 39.34], [3.7, 6.45, 39.34], [1.4, 1.56, 38.07], [1.39, 6.45, 38.07], [0.63, 5.91, 36.8], [3.7, 6.45, 36.8], [2.93, 5.91, 35.54], [1.39, 6.45, 35.54], [0.63, 5.91, 34.27], [3.7, 6.45, 34.27], [2.92, 5.9, 33.02], [1.38, 6.45, 33.01], [0.61, 5.9, 31.7], [3.7, 6.47, 31.69], [2.75, 5.77, 30.72], [1.42, 6.46, 30.51], [2.77, 5.79, 42.88], [3.01, 4.32, 43.08], [2.16, 3.73, 41.92], [0.65, 4.29, 41.91], [4.47, 3.73, 40.58], [2.93, 4.27, 40.59], [2.16, 3.73, 39.34], [0.62, 4.27, 39.34], [2.93, 5.91, 38.07], [2.93, 4.27, 38.07], [2.16, 3.73, 36.8], [0.62, 4.27, 36.8], [4.47, 3.73, 35.54], [2.93, 4.27, 35.54], [2.16, 3.73, 34.27], [0.62, 4.27, 34.27], [4.46, 3.72, 33.03], [2.92, 4.27, 33.02], [2.15, 3.71, 31.69], [0.64, 4.28, 31.7], [4.31, 3.61, 30.73], [3.0, 4.32, 30.53], [4.31, 3.61, 42.88], [4.55, 2.15, 43.08], [3.7, 1.55, 41.92], [2.19, 2.12, 41.91], [1.39, 1.55, 40.58], [4.47, 2.1, 40.59], [3.7, 1.56, 39.34], [2.16, 2.1, 39.34], [4.47, 3.73, 38.07], [4.47, 2.1, 38.07], [3.7, 1.56, 36.8], [2.16, 2.1, 36.8], [1.4, 1.56, 35.54], [4.47, 2.1, 35.54], [3.7, 1.56, 34.27], [2.16, 2.1, 34.27], [1.4, 1.55, 33.01], [4.47, 2.09, 33.02], [3.7, 1.56, 31.69], [2.18, 2.11, 31.71], [1.3, 1.5, 30.59], [4.54, 2.16, 30.54]], "largest_force_eV_per_A": 0.126}, "run_times": ["structure search with the learned potential PET-MAD and D3 (86 atoms): 298 s on 16 vCPUs (AMD EPYC).", "r²SCAN+rVV10 potentials and edges of a bulk crystal in our DFT code, 2 runs (2 atoms): 4 to 5 s each on 16 vCPUs (AMD EPYC).", "HSE06 band edges of a bulk crystal in our DFT code, 2 runs (2 atoms): 6 to 9 s each on 16 vCPUs (AMD EPYC).", "r²SCAN+rVV10 relaxation of a slab in our DFT code, 3 runs (20 to 86 atoms): 35 to 569 s each on 16 vCPUs (Intel Xeon).", "r²SCAN+rVV10 single point of a slab in our DFT code, 3 runs (20 to 86 atoms): 37 to 126 s each on 16 vCPUs (AMD EPYC, Intel Xeon)."]}